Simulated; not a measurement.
{"series": "The 180° wall on (100), with the tetragonal pattern reversed and the polar layers in register, moving so that the threefold oxygens pass through the cations' plane, into the next tetrahedron along c, with W in place of a cation, with a charge of +2, at (0, 0, 0) of the non-polar parent's cell, in a supercell of 192 sites", "what_changes": "the crystal", "about": "These values are gathered from the members' own records, and the series may have further members that aren't given here. A pair of members is compared in the methods that have both. The methods disagree on it if two put it in opposite orders, each by more than any stated margin, and it's otherwise too close to tell if one is within that margin. Signs are counted likewise. A percentage is null where the mean size is within the margin. Agreement between methods doesn't show that they're right.", "quantities": [{"quantity": "the defect's binding energy to the wall, in eV", "methods_and_checks": ["Plane-wave PAW DFT at 0 K in the DFT code. The structures are r²SCAN+rVV10's, and the other methods are single points on those, scaled to their own lattices. No measured binding energy was found. In cells of 1.5 to 2.25 times the area, those of 54 cases in wurtzites changed on average by 7% of their mean size (one more took another form), three in PbTiO₃ by 27% and nine in HfO₂ by 23%."], "members": [{"member": "HfO₂", "r²SCAN+rVV10": 0.157, "r²SCAN": 0.16, "PBEsol": 0.16, "LDA": 0.165, "HSE06": 0.163}, {"member": "Hf₀.₅Zr₀.₅O₂ (ordered, in planes that alternate along c)", "r²SCAN+rVV10": 0.164, "r²SCAN": 0.169, "PBEsol": 0.163, "LDA": 0.171, "HSE06": 0.17}], "agreement": {"margin": 0.02, "all methods": {"on_each_member's_sign": {"agree": 2, "disagree": 0}, "on_each_pair's_order": {"agree": 0, "disagree": 0, "too_close_to_tell": 1}}, "r²SCAN against r²SCAN+rVV10": {"on_each_member's_sign": {"agree": 2, "disagree": 0}, "on_each_pair's_order": {"agree": 0, "disagree": 0, "too_close_to_tell": 1}, "mean_difference": 0.004, "mean_absolute_difference_as_percent_of_the_mean_size": 2.5, "mean_absolute_difference_in_changes_between_members_as_percent_of_their_mean_size": null}, "PBEsol against r²SCAN+rVV10": {"on_each_member's_sign": {"agree": 2, "disagree": 0}, "on_each_pair's_order": {"agree": 0, "disagree": 0, "too_close_to_tell": 1}, "mean_difference": 0.001, "mean_absolute_difference_as_percent_of_the_mean_size": 1.2, "mean_absolute_difference_in_changes_between_members_as_percent_of_their_mean_size": null}, "LDA against r²SCAN+rVV10": {"on_each_member's_sign": {"agree": 2, "disagree": 0}, "on_each_pair's_order": {"agree": 0, "disagree": 0, "too_close_to_tell": 1}, "mean_difference": 0.0075, "mean_absolute_difference_as_percent_of_the_mean_size": 4.7, "mean_absolute_difference_in_changes_between_members_as_percent_of_their_mean_size": null}, "HSE06 against r²SCAN+rVV10": {"on_each_member's_sign": {"agree": 2, "disagree": 0}, "on_each_pair's_order": {"agree": 0, "disagree": 0, "too_close_to_tell": 1}, "mean_difference": 0.006, "mean_absolute_difference_as_percent_of_the_mean_size": 3.7, "mean_absolute_difference_in_changes_between_members_as_percent_of_their_mean_size": null}}}, {"quantity": "the barrier of the step through the defect, as the mean of its two directions, less the clean wall's, in eV", "methods_and_checks": ["Plane-wave PAW DFT at 0 K in the DFT code. The structures are r²SCAN+rVV10's, and the other methods are single points on those, scaled to their own lattices. These barriers are for a periodic cell, and none has been checked against a measurement. In AlN eight defects' effects on one changed by 100% of their mean size, on average, in a cell of twice the area."], "members": [{"member": "HfO₂", "r²SCAN+rVV10": 0.138, "r²SCAN": 0.143, "PBEsol": 0.116, "LDA": 0.102, "HSE06": 0.147}, {"member": "Hf₀.₅Zr₀.₅O₂ (ordered, in planes that alternate along c)", "r²SCAN+rVV10": 0.152, "r²SCAN": 0.156, "PBEsol": 0.125, "LDA": 0.108, "HSE06": 0.159}], "agreement": {"margin": 0.02, "all methods": {"on_each_member's_sign": {"agree": 2, "disagree": 0}, "on_each_pair's_order": {"agree": 0, "disagree": 0, "too_close_to_tell": 1}}, "r²SCAN against r²SCAN+rVV10": {"on_each_member's_sign": {"agree": 2, "disagree": 0}, "on_each_pair's_order": {"agree": 0, "disagree": 0, "too_close_to_tell": 1}, "mean_difference": 0.0045, "mean_absolute_difference_as_percent_of_the_mean_size": 3.1, "mean_absolute_difference_in_changes_between_members_as_percent_of_their_mean_size": null}, "PBEsol against r²SCAN+rVV10": {"on_each_member's_sign": {"agree": 2, "disagree": 0}, "on_each_pair's_order": {"agree": 0, "disagree": 0, "too_close_to_tell": 1}, "mean_difference": -0.0245, "mean_absolute_difference_as_percent_of_the_mean_size": 16.9, "mean_absolute_difference_in_changes_between_members_as_percent_of_their_mean_size": null}, "LDA against r²SCAN+rVV10": {"on_each_member's_sign": {"agree": 2, "disagree": 0}, "on_each_pair's_order": {"agree": 0, "disagree": 0, "too_close_to_tell": 1}, "mean_difference": -0.04, "mean_absolute_difference_as_percent_of_the_mean_size": 27.6, "mean_absolute_difference_in_changes_between_members_as_percent_of_their_mean_size": null}, "HSE06 against r²SCAN+rVV10": {"on_each_member's_sign": {"agree": 2, "disagree": 0}, "on_each_pair's_order": {"agree": 0, "disagree": 0, "too_close_to_tell": 1}, "mean_difference": 0.008, "mean_absolute_difference_as_percent_of_the_mean_size": 5.5, "mean_absolute_difference_in_changes_between_members_as_percent_of_their_mean_size": null}}}, {"quantity": "the highest climb to pass the defect, in the harder direction, less the clean wall's barrier, in eV", "methods_and_checks": ["Plane-wave PAW DFT at 0 K in the DFT code. The structures are r²SCAN+rVV10's, and the other methods are single points on those, scaled to their own lattices. These barriers are for a periodic cell, and none has been checked against a measurement. In AlN eight defects' effects on one changed by 100% of their mean size, on average, in a cell of twice the area."], "members": [{"member": "HfO₂", "r²SCAN+rVV10": 0.189, "r²SCAN": 0.191, "PBEsol": 0.173, "LDA": 0.169, "HSE06": 0.19}, {"member": "Hf₀.₅Zr₀.₅O₂ (ordered, in planes that alternate along c)", "r²SCAN+rVV10": 0.198, "r²SCAN": 0.2, "PBEsol": 0.178, "LDA": 0.176, "HSE06": 0.202}], "agreement": {"margin": 0.02, "all methods": {"on_each_member's_sign": {"agree": 2, "disagree": 0}, "on_each_pair's_order": {"agree": 0, "disagree": 0, "too_close_to_tell": 1}}, "r²SCAN against r²SCAN+rVV10": {"on_each_member's_sign": {"agree": 2, "disagree": 0}, "on_each_pair's_order": {"agree": 0, "disagree": 0, "too_close_to_tell": 1}, "mean_difference": 0.002, "mean_absolute_difference_as_percent_of_the_mean_size": 1.0, "mean_absolute_difference_in_changes_between_members_as_percent_of_their_mean_size": null}, "PBEsol against r²SCAN+rVV10": {"on_each_member's_sign": {"agree": 2, "disagree": 0}, "on_each_pair's_order": {"agree": 0, "disagree": 0, "too_close_to_tell": 1}, "mean_difference": -0.018, "mean_absolute_difference_as_percent_of_the_mean_size": 9.3, "mean_absolute_difference_in_changes_between_members_as_percent_of_their_mean_size": null}, "LDA against r²SCAN+rVV10": {"on_each_member's_sign": {"agree": 2, "disagree": 0}, "on_each_pair's_order": {"agree": 0, "disagree": 0, "too_close_to_tell": 1}, "mean_difference": -0.021, "mean_absolute_difference_as_percent_of_the_mean_size": 10.9, "mean_absolute_difference_in_changes_between_members_as_percent_of_their_mean_size": null}, "HSE06 against r²SCAN+rVV10": {"on_each_member's_sign": {"agree": 2, "disagree": 0}, "on_each_pair's_order": {"agree": 0, "disagree": 0, "too_close_to_tell": 1}, "mean_difference": 0.0025, "mean_absolute_difference_as_percent_of_the_mean_size": 1.3, "mean_absolute_difference_in_changes_between_members_as_percent_of_their_mean_size": null}}}]}